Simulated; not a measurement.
{"formula": "Rb3VO3S", "space_group": "P2_1/m", "property": "band gap", "method": {"name": "HSE06, without phonons or spin–orbit coupling, but for the values that name the coupling", "program": "dft"}, "notes": ["Coordinates of k are in the reciprocal axes of the conventional cell."], "structure": {"cell": {"a": 6.725, "b": 6.073, "c": 9.164, "beta": 101.48}, "sites": [["Rb", "2e", 0.1806, 0.25, 0.0312], ["Rb", "2e", 0.2449, 0.25, 0.509], ["Rb", "2e", 0.7072, 0.25, 0.2272], ["V", "2e", 0.8067, 0.25, 0.7076], ["O", "2e", 0.692, 0.25, 0.5262], ["O", "4f", 0.0466, 0.5234, 0.2521], ["S", "2e", 0.5729, 0.25, 0.8515]], "relaxed_in": "r²SCAN", "starting_structure": "a guess, made by putting other elements into another crystal's structure, and relaxing or resizing it with learned potentials"}, "values": {"band_gap_eV": 4.38, "gap_type": "indirect, but nearly direct", "valence_top_at": "zone-boundary point k = (0, 0, 0.5)", "conduction_bottom_at": "Γ", "least_direct_gap_eV": 4.39, "least_direct_gap_at": "Γ", "band_gap_with_spin_orbit_eV": 4.38}, "ground_state": {"method": "r²SCAN", "program": "dft", "energy_above_hull_meV_per_atom": 0, "band_gap_eV": 3.46, "magnetic_order": "none"}, "notes_on_the_results": {"notes": ["Spin–orbit coupling doesn't change the gap in r²SCAN on this structure, and so is taken not to change HSE06's."], "on_the_method": {"known_error": "In our tests on 35 oxides of early transition metals to which it gave over 4 eV, HSE06's gap was always wider than the measured one, mostly an edge of absorption, by 1.0 eV on average."}}, "run_times": {"this_property": ["HSE06 single point with band energies (16 atoms, 18 k-points, bands at 8 k-points): 14 s on 16 vCPUs (AMD EPYC).", "r²SCAN+SOC single point with band energies (16 atoms, 30 k-points, with a search for the band edges over many further k-points): 12 s on 16 vCPUs (AMD EPYC).", "Together these used 6.9 vCPU-minutes.", "Of these, the runs added for a study of the band edges with spin–orbit coupling (methods run: r²SCAN+SOC) used 3.2 vCPU-minutes.", "A calculation may also rest on runs that weren't added for it."]}}